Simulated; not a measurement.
{"material": "P4/mmm NbRu(101) on Ia-3 Mg₃P₂(110)", "family": "metals on semiconductors and insulators", "design": {"substrate": "Mg3P2", "film": "NbRu", "fit": 1}, "method": "One abrupt interface between two stoichiometric slabs in vacuum, at 0 K, with the film strained to the substrate. Indices are on the axes of each space group's standard setting. Each crystal was relaxed beforehand in r²SCAN+rVV10 in VASP. The learned potential PET-MAD ranked its faces and endings, and with D3 chose the arrangement, and but for magnetic metals and some other magnets set the film's thinning and inner displacements and each slab's far face, which DFT holds as they are. r²SCAN+rVV10 in our DFT code (PAW, 480 eV, dipole correction) relaxed up to 6 Å on each side of the interface, and the same atoms of each slab alone, for up to three pairs of endings. The values are those of the pair with the highest work of separation less the cost of its two cuts, which is the potential's less what the bare slabs gain in DFT. Band edges are those of the unstrained bulk crystals in HSE06, plus any spin–orbit shift from r²SCAN in VASP, lined up by the atoms' potentials in each slab's middle, and followed to the interface along any field there.", "check_against_measurements": {"summary": "The barriers were compared with published measurements on 249 pairs, whatever face was measured and with a pair's two barriers related by its measured gap, and were 0.45 eV off for electrons and 0.53 for holes (root mean square), with the largest misses on wide gaps. Their differences between two substrates under one metal beat predicting none, though for electrons only narrowly without the gaps of over 5 eV, but those between two metals on one substrate didn't: they were 0.44 eV off against 0.38, though 70% of those measured at 0.2 eV or more had the right sign. The works were compared with those of 62 pairs, mostly from liquid drops on ceramics or glass and then raised by 28% (the median by which the solid metals' calculated surface energies exceed their liquids' measured surface tensions), and were 0.76 J/m² too high on average, most of all on nitrides, SiC and diamond, and their differences were worse than predicting none (1.04 against 0.54 J/m²). The dipole is unchecked. Where two metals' barriers were calculated to differ by 0.65 eV or more, the measured difference was typically a third of that, so a ranking of metals is the calculation's, and may not hold in real contacts. The 25 electron barriers that were calculated at 0.6 eV or less, with 1.5 eV or more for holes, were 0.5 eV too low on average. About a fifth of the library was added after this comparison: most of its magnets, ordered alloys and semimetals, every crystal of over 24 atoms, and those with Pr, Nd or a noble gas. Eleven electron barriers with those metals, seven of them Cr's, were then 0.77 eV off, or 0.43 without Cr on BN, which was 2.2 eV too low. Three more were stopped unfinished.", "properties": {"electron barrier": {"bar": "missed, with an error in a change of substrate of 0.63 eV, against a bar of 0.40 and 1.31 for predicting no change", "least_change_taken_as_resolved": "0.65 eV"}, "hole barrier": {"bar": "missed, with an error in a change of substrate of 0.80 eV, against a bar of 0.40 and 1.71 for predicting no change", "least_change_taken_as_resolved": "0.8 eV"}}, "failed": {"a barrier's change between two metals on one substrate": "an error of 0.44 eV, against a bar of 0.40 and 0.38 for predicting no change", "work of separation": "an error in a change of 1.04 J/m², against a bar of 0.45 and 0.54 for predicting no change"}}, "known_limit": "Against measurements of liquid metals on crystals with a gap, this method's works of separation did worse than predicting no change. They are those of ideal, clean faces, and can be many times the measured ones, above all on diamond, SiC and nitrides.", "warnings": ["Only those faces of Mg₃P₂ that have small cells were tried, so it may have one of lower energy.", "Nothing tests how far the two crystals would react in time, or whether this interface could be grown. Other faces, endings or oxygen contents can give very different values."], "caution": "Some of these results are doubtful; see the notes after them.", "substrate": {"formula": "Mg3P2", "space_group": "Ia-3", "lattice_lengths_A": [11.969, 11.969, 11.969], "face": "(110)", "cells_in_the_ending": 1, "outer_planes_before_relaxing": "Mg₄P₃, Mg₂P at 0.4 Å, Mg₃P₃ at 2.2 Å, Mg₃P at 2.5 Å", "on_the_relaxed_bare_face": "each element's outermost atom lies at a depth of 0.0 Å for P and 0.3 Å for Mg", "hse06_gap_eV": 2.23, "r2scan_rvv10_gap_without_spin_orbit_coupling_eV": 1.91, "spin_orbit_coupling_included": false, "bare_ionisation_energy_eV": 5.54, "bare_electron_affinity_eV": 3.31}, "film": {"formula": "NbRu", "space_group": "P4/mmm", "lattice_lengths_A": [3.039, 3.039, 3.399], "face": "(101)", "cells_in_the_ending": 1, "outer_planes_before_relaxing": "NbRu, NbRu at 2.3 Å", "on_the_relaxed_bare_face": "each element's outermost atom lies at a depth of 0.0 Å for Nb and 0.2 Å for Ru", "note": "The lattice lengths are the unstrained crystal's, and the bare levels the strained film's.", "bare_work_function_eV": 4.46}, "fit": "14 cells of NbRu(101) on 2 of Mg₃P₂(110), with [13-1] along [1-1-1], in 202.6 Å² and 368 atoms; the film is strained by +4.1% and +0.3% in the plane and −2.8% along its normal", "values": {"electron_barrier_eV": 0.11, "hole_barrier_eV": 2.12, "work_of_separation_J_per_m2": 2.4, "shortest_distance_across_A": 2.37, "interface_dipole_eV": 1.04}, "standard_errors": {"work_of_separation_J_per_m2": 0.03, "electron_barrier_eV": 0.05, "hole_barrier_eV": 0.05, "shortest_distance_across_A": 0.02}, "definitions": {"electron_barrier_eV": "The substrate's conduction edge less the Fermi level.", "hole_barrier_eV": "The Fermi level less the substrate's valence edge.", "work_of_separation_J_per_m2": "The energy to part the interface into two relaxed slabs, with the film still strained.", "shortest_distance_across_A": "The shortest distance between an atom of the substrate and one of the film.", "interface_dipole_eV": "How far joining raises the film's levels against the substrate's, from where a common vacuum level puts them.", "standard_errors": "Rough allowances for tied endings, a field in a slab, charge in r²SCAN's bands or a semimetal's gap on the k-mesh. They aren't statistical, and leave out the method's own error."}, "search": ["the learned potential PET-MAD, with D3's dispersion, relaxed 32 placings of 2 pairs of endings, and has a work of separation of 2.64 J/m² for this one", "Mg₃P₂ ends, before relaxing and in one cell of its face, in Mg₄P₃, Mg₂P at 0.4 Å, Mg₃P₃ at 2.2 Å, Mg₃P at 2.5 Å", "NbRu ends, before relaxing and in one cell of its face, in NbRu, NbRu at 2.3 Å"], "other_endings": ["in the same DFT with Mg₃P₂ ending in Mg₃P₃, Mg₃P at 0.5 Å, Mg₄P₃ at 2.3 Å, Mg₂P at 2.5 Å, which ranks 0.05 J/m² behind: electron barrier 0.21 eV, hole barrier 2.02 eV, dipole +1.03 eV and work of separation 2.35 J/m², with a bare ionisation energy of 5.44 eV for Mg₃P₂ and Ru–P nearest across (its joined cell's furthest atom, of Mg, moved 2.11 Å; less sure, for a rearranged joined cell)", "another pair of endings ties with the first, in this ranking or in the potential's alone, so its values could have come first"], "bonding": "shortest distance across 2.37 Å (Ru–P, the film's atom first); contacts within 1.17 times their covalent radii and 0.7 Å of both atoms' shortest: Ru–P 4.9 per nm² at 2.37–2.83 Å, Ru–Mg 10.4 per nm² at 2.47–3.01 Å, Nb–P 7.4 per nm² at 2.51–2.87 Å, Nb–Mg 7.4 per nm² at 2.79–3.24 Å", "structure": {"cell_A": [[10.365, 0.0, 0.0], [3.455, 19.544, 0.0], [0.0, 0.0, 46.08]], "symbols": "Mg Mg P Mg P P Mg P Mg Mg P Mg Mg Mg P P Mg Mg Mg P Mg Mg P Mg P P Mg P Mg Mg P Mg Mg Mg P P Mg Mg Mg P Mg Mg P Mg P P Mg P Mg Mg P Mg Mg Mg P P Mg Mg Mg P Mg Mg P Mg P P Mg P Mg Mg P Mg Mg Mg P P Mg Mg Mg P Mg Mg P Mg P P Mg P Mg Mg P Mg Mg Mg P P Mg Mg Mg P Mg Mg P Mg P P Mg P Mg Mg P Mg Mg Mg P P Mg Mg Mg P Mg Mg P Mg P P Mg P Mg Mg P Mg Mg Mg P P Mg Mg Mg P Mg Mg P Mg P P Mg P Mg Mg P Mg Mg Mg P P Mg Mg Mg P Mg Mg P Mg P P Mg P Mg Mg P Mg Mg Mg P P Mg Mg Mg P Mg Mg P Mg P P Mg P Mg Mg P Mg Mg Mg P P Mg Mg Mg P Nb Ru Nb Ru Nb Ru Nb Ru Nb Ru Nb Ru Nb Ru Nb Ru Nb Ru Nb Ru Nb Ru Nb Ru Nb Ru Nb Ru Nb Ru Nb Ru Nb Ru Nb Ru Nb Ru Nb Ru Nb Ru Nb Ru Nb Ru Nb Ru Nb Ru Nb Ru Nb Ru Nb Ru Nb Ru Nb Ru Nb Ru Nb Ru Nb Ru Nb Ru Nb Ru Nb Ru Nb Ru Nb Ru Nb Ru Nb Ru Nb Ru Nb Ru Nb Ru Nb Ru Nb Ru Nb Ru Nb Ru Nb Ru Nb Ru Nb Ru Nb Ru Nb Ru Nb Ru Nb Ru Nb Ru Nb Ru Nb Ru Nb Ru Nb Ru Nb Ru Nb Ru Nb Ru Nb Ru Nb Ru Nb Ru Nb Ru Nb Ru Nb Ru Nb Ru Nb Ru Nb Ru Nb Ru Nb Ru Nb Ru Nb Ru Nb Ru Nb Ru Nb Ru Nb Ru Nb Ru Nb Ru Nb Ru Nb Ru Nb Ru", "substrate_atoms": 200, "positions_from_the_learned_potential_A": [[0.94, 4.81, 6.96], [4.31, 2.54, 6.95], [4.99, 0.21, 6.81], [7.43, 6.69, 7.22], [1.79, 2.48, 7.03], [5.17, 7.39, 6.96], [2.83, 7.98, 7.25], [8.85, 4.7, 7.19], [9.72, 2.34, 7.49], [2.65, 0.11, 7.54], [1.91, 6.11, 8.86], [5.89, 8.78, 8.93], [5.91, 1.01, 9.0], [4.55, 5.99, 8.96], [5.06, 3.52, 9.17], [8.44, 8.3, 9.09], [7.56, 3.78, 9.23], [2.45, 3.57, 9.3], [9.77, 6.09, 9.27], [8.47, 1.34, 9.36], [9.53, 9.65, 10.99], [2.42, 7.32, 11.05], [5.01, 7.45, 11.08], [9.76, 2.58, 11.23], [8.64, 4.9, 11.27], [5.18, 0.01, 11.27], [7.49, 7.2, 11.32], [1.89, 2.33, 11.44], [4.51, 2.47, 11.48], [7.74, 0.1, 11.53], [8.8, 8.44, 13.17], [7.52, 3.68, 13.23], [4.51, 6.28, 13.23], [9.76, 6.0, 13.29], [1.89, 6.34, 13.37], [8.8, 1.45, 13.37], [2.4, 3.87, 13.45], [11.33, 8.79, 13.51], [0.97, 0.98, 13.51], [5.02, 3.78, 13.57], [4.42, 9.77, 15.21], [7.74, 7.52, 15.27], [8.47, 5.0, 15.29], [4.28, 2.16, 15.43], [5.18, 7.33, 15.49], [1.73, 2.44, 15.49], [9.54, 2.73, 15.54], [1.89, 9.66, 15.69], [2.63, 7.14, 15.71], [5.94, 4.89, 15.76], [8.8, 1.11, 17.4], [2.49, 3.9, 17.46], [9.4, 5.87, 17.47], [1.06, 1.01, 17.52], [8.47, 8.32, 17.6], [5.02, 3.43, 17.6], [10.97, 8.66, 17.69], [5.85, 8.37, 17.74], [6.3, 1.2, 17.74], [1.56, 6.22, 17.8], [6.08, 4.79, 19.44], [9.31, 2.41, 19.5], [1.56, 2.56, 19.52], [2.85, 7.46, 19.66], [5.18, -0.0, 19.72], [8.64, 4.89, 19.72], [4.06, 2.31, 19.77], [5.35, 7.21, 19.92], [7.97, 7.36, 19.94], [11.19, 4.98, 19.99], [5.34, 3.56, 21.67], [10.99, 8.52, 21.61], [1.02, 1.37, 21.59], [6.3, 1.13, 21.7], [8.79, 1.45, 21.84], [1.89, 6.33, 21.83], [5.84, 8.76, 21.89], [7.84, 3.89, 21.88], [4.41, 5.87, 21.95], [8.46, 8.63, 22.03], [0.9, 4.94, 23.65], [4.4, 2.64, 23.82], [5.11, 0.14, 23.7], [7.75, 7.23, 24.1], [1.84, 2.6, 23.65], [5.16, 7.37, 23.96], [2.58, 7.49, 24.0], [8.71, 4.83, 24.0], [9.69, 2.32, 24.06], [2.58, 0.18, 24.01], [1.69, 5.84, 26.05], [4.67, 8.67, 26.11], [6.41, 0.7, 25.81], [4.9, 5.68, 25.8], [4.9, 2.97, 26.4], [9.39, 8.6, 26.13], [7.37, 3.68, 25.87], [2.07, 3.17, 26.11], [9.49, 5.59, 26.21], [8.94, 1.54, 26.32], [7.85, 14.58, 6.96], [11.22, 12.31, 6.95], [11.9, 9.98, 6.81], [3.97, 16.46, 7.22], [8.7, 12.25, 7.03], [12.08, 17.17, 6.96], [9.74, 17.75, 7.25], [5.4, 14.47, 7.19], [6.26, 12.11, 7.49], [9.56, 9.88, 7.54], [8.82, 15.89, 8.86], [12.8, 18.56, 8.93], [2.46, 10.78, 9.0], [11.46, 15.76, 8.96], [11.97, 13.29, 9.17], [4.99, 18.07, 9.09], [4.1, 13.55, 9.23], [9.36, 13.34, 9.3], [6.31, 15.86, 9.27], [5.01, 11.12, 9.36], [6.07, 19.43, 10.99], [9.33, 17.09, 11.05], [11.92, 17.23, 11.08], [6.3, 12.35, 11.23], [5.19, 14.67, 11.27], [12.09, 9.78, 11.27], [4.03, 16.98, 11.32], [8.8, 12.11, 11.44], [11.42, 12.25, 11.48], [4.28, 9.87, 11.53], [5.35, 18.21, 13.17], [4.06, 13.45, 13.23], [11.42, 16.06, 13.23], [6.3, 15.77, 13.29], [8.8, 16.11, 13.37], [5.35, 11.22, 13.37], [9.31, 13.64, 13.45], [7.88, 18.56, 13.51], [7.88, 10.76, 13.51], [11.93, 13.55, 13.57], [11.33, 19.54, 15.21], [4.28, 17.29, 15.27], [5.02, 14.77, 15.29], [11.19, 11.93, 15.43], [12.09, 17.1, 15.49], [8.64, 12.22, 15.49], [6.08, 12.5, 15.54], [8.8, 19.43, 15.69], [9.54, 16.91, 15.71], [12.85, 14.66, 15.76], [5.35, 10.88, 17.4], [9.4, 13.68, 17.46], [5.94, 15.64, 17.47], [7.97, 10.79, 17.52], [5.02, 18.09, 17.6], [11.93, 13.21, 17.6], [7.52, 18.43, 17.69], [12.76, 18.15, 17.74], [2.85, 10.98, 17.74], [8.47, 16.0, 17.8], [2.63, 14.56, 19.44], [5.85, 12.18, 19.5], [8.47, 12.33, 19.52], [9.76, 17.23, 19.66], [1.73, 9.77, 19.72], [5.18, 14.66, 19.72], [10.97, 12.09, 19.77], [12.26, 16.99, 19.92], [4.51, 17.13, 19.94], [7.74, 14.75, 19.99], [12.27, 13.34, 21.69], [7.57, 18.29, 21.7], [7.94, 11.16, 21.66], [2.9, 10.91, 21.66], [5.36, 11.25, 21.87], [8.78, 16.05, 21.98], [12.69, 18.54, 21.89], [4.46, 13.69, 21.95], [11.28, 15.63, 21.96], [5.03, 18.44, 22.03], [8.0, 14.68, 24.06], [11.28, 12.37, 23.8], [12.09, 9.85, 23.61], [4.09, 16.61, 23.43], [8.65, 12.17, 23.93], [12.08, 17.04, 24.03], [9.51, 17.4, 24.14], [5.43, 14.72, 24.15], [6.03, 12.11, 24.19], [9.61, 9.77, 23.89], [8.63, 16.13, 26.34], [13.07, 18.59, 25.81], [11.88, 9.65, 26.07], [11.28, 15.37, 25.96], [11.93, 12.91, 26.22], [5.19, 19.34, 26.27], [3.98, 13.82, 26.03], [8.45, 11.1, 26.21], [6.04, 16.75, 25.98], [4.87, 11.4, 26.36], [4.44, 8.66, 39.27], [1.98, 7.28, 39.08], [3.33, 6.56, 37.07], [3.1, 9.37, 37.11], [4.39, 8.55, 34.85], [1.92, 7.15, 34.85], [3.24, 6.15, 32.6], [2.99, 9.13, 32.73], [4.23, 7.94, 30.59], [1.72, 6.55, 30.27], [3.13, 6.04, 28.11], [2.85, 8.71, 28.35], [6.66, 12.85, 39.27], [4.2, 11.47, 39.08], [5.55, 10.74, 37.07], [5.32, 13.56, 37.11], [6.61, 12.74, 34.85], [4.14, 11.34, 34.85], [5.25, 10.58, 32.6], [5.25, 13.46, 32.79], [6.36, 12.36, 30.54], [3.89, 10.76, 30.34], [5.45, 10.08, 28.36], [5.14, 12.91, 28.36], [12.09, 10.05, 39.27], [9.63, 8.68, 39.08], [10.98, 7.95, 37.07], [10.75, 10.77, 37.11], [12.04, 9.94, 34.85], [9.57, 8.55, 34.85], [11.05, 7.5, 32.62], [10.55, 10.2, 32.55], [11.91, 9.39, 30.38], [9.41, 8.06, 30.38], [10.83, 7.35, 27.98], [10.38, 10.01, 28.28], [3.94, 14.24, 39.27], [11.85, 12.86, 39.08], [2.83, 12.14, 37.07], [12.97, 14.95, 37.11], [3.89, 14.13, 34.85], [11.79, 12.74, 34.85], [2.55, 11.94, 32.57], [12.89, 14.86, 32.8], [3.64, 13.52, 30.56], [11.52, 12.07, 30.15], [2.73, 11.43, 28.0], [12.7, 14.24, 28.25], [6.16, 18.43, 39.27], [3.71, 17.05, 39.08], [5.06, 16.33, 37.07], [4.82, 19.14, 37.11], [6.11, 18.32, 34.85], [3.65, 16.92, 34.85], [4.88, 16.15, 32.58], [4.71, 18.91, 32.69], [5.76, 18.02, 30.26], [3.34, 16.3, 30.37], [4.77, 15.53, 28.38], [4.39, 18.04, 28.05], [4.93, 3.07, 39.27], [2.48, 1.7, 39.08], [3.82, 0.97, 37.07], [3.59, 3.79, 37.11], [4.88, 2.96, 34.85], [2.41, 1.57, 34.85], [3.83, 0.45, 32.65], [3.41, 3.25, 32.58], [4.88, 2.26, 30.48], [2.34, 1.21, 30.48], [3.44, 0.4, 28.02], [3.42, 3.01, 28.37], [7.15, 7.26, 39.27], [4.7, 5.88, 39.08], [6.04, 5.16, 37.07], [5.81, 7.97, 37.11], [7.1, 7.15, 34.85], [4.63, 5.76, 34.85], [5.79, 4.93, 32.59], [5.75, 7.83, 32.81], [6.9, 6.61, 30.6], [4.42, 5.07, 30.31], [5.87, 4.49, 28.25], [5.53, 7.27, 28.42], [9.37, 11.45, 39.27], [6.92, 10.07, 39.08], [8.26, 9.35, 37.07], [8.03, 12.16, 37.11], [9.32, 11.34, 34.85], [6.85, 9.94, 34.85], [8.16, 9.01, 32.66], [7.8, 11.65, 32.59], [9.15, 10.85, 30.41], [6.69, 9.44, 30.54], [7.96, 8.5, 28.16], [7.73, 11.5, 28.54], [11.59, 15.64, 39.27], [9.14, 14.26, 39.08], [10.48, 13.54, 37.07], [10.25, 16.35, 37.11], [11.54, 15.53, 34.85], [9.07, 14.13, 34.85], [10.37, 13.1, 32.62], [10.18, 16.17, 32.75], [11.34, 14.81, 30.59], [8.81, 13.56, 30.31], [10.24, 12.81, 28.07], [9.93, 15.52, 28.34], [10.36, 0.28, 39.27], [11.36, 18.45, 39.08], [12.71, 17.72, 37.07], [9.02, 0.99, 37.11], [10.31, 0.17, 34.85], [11.3, 18.32, 34.85], [12.52, 17.72, 32.43], [8.99, 0.92, 32.76], [13.56, 19.35, 30.26], [10.97, 17.62, 30.23], [12.38, 16.9, 28.28], [11.88, 19.49, 28.02], [2.22, 4.47, 39.27], [10.13, 3.09, 39.08], [1.11, 2.37, 37.07], [11.24, 5.18, 37.11], [2.16, 4.36, 34.85], [10.06, 2.96, 34.85], [1.05, 2.03, 32.67], [11.06, 4.7, 32.59], [2.07, 3.89, 30.34], [10.02, 2.67, 30.56], [0.77, 1.45, 28.17], [11.06, 4.51, 28.26], [8.88, 17.03, 39.27], [6.43, 15.66, 39.08], [7.77, 14.93, 37.07], [7.54, 17.75, 37.11], [8.83, 16.92, 34.85], [6.36, 15.53, 34.85], [7.82, 14.5, 32.66], [7.27, 17.23, 32.5], [8.64, 16.36, 30.47], [6.19, 15.07, 30.46], [7.52, 14.21, 28.0], [7.24, 16.91, 28.34], [7.65, 1.68, 39.27], [5.19, 0.3, 39.08], [9.99, 19.12, 37.07], [6.3, 2.39, 37.11], [7.59, 1.57, 34.85], [5.13, 0.17, 34.85], [9.84, 18.91, 32.49], [6.24, 2.15, 32.77], [7.59, 0.92, 30.42], [8.3, 19.03, 30.17], [9.58, 18.26, 28.02], [5.98, 1.63, 28.28], [9.87, 5.86, 39.27], [7.41, 4.49, 39.08], [8.76, 3.76, 37.07], [8.52, 6.58, 37.11], [9.82, 5.76, 34.85], [7.35, 4.36, 34.85], [8.52, 3.62, 32.6], [8.5, 6.38, 32.74], [9.67, 5.37, 30.38], [7.12, 3.7, 30.39], [8.7, 2.96, 28.38], [8.19, 5.78, 28.46]], "relaxed_positions_A": [[0.94, 4.81, 6.96], [4.31, 2.54, 6.95], [4.99, 0.21, 6.81], [7.43, 6.69, 7.22], [1.79, 2.48, 7.03], [5.17, 7.39, 6.96], [2.83, 7.98, 7.25], [8.85, 4.7, 7.19], [9.72, 2.34, 7.49], [2.65, 0.11, 7.54], [1.91, 6.11, 8.86], [5.89, 8.78, 8.93], [5.91, 1.01, 9.0], [4.55, 5.99, 8.96], [5.06, 3.52, 9.17], [8.44, 8.3, 9.09], [7.56, 3.78, 9.23], [2.45, 3.57, 9.3], [9.77, 6.09, 9.27], [8.47, 1.34, 9.36], [9.53, 9.65, 10.99], [2.42, 7.32, 11.05], [5.01, 7.45, 11.08], [9.76, 2.58, 11.23], [8.64, 4.9, 11.27], [5.18, 0.01, 11.27], [7.49, 7.2, 11.32], [1.89, 2.33, 11.44], [4.51, 2.47, 11.48], [7.74, 0.1, 11.53], [8.8, 8.44, 13.17], [7.52, 3.68, 13.23], [4.51, 6.28, 13.23], [9.76, 6.0, 13.29], [1.89, 6.34, 13.37], [8.8, 1.45, 13.37], [2.4, 3.87, 13.45], [11.33, 8.79, 13.51], [0.97, 0.98, 13.51], [5.02, 3.78, 13.57], [4.42, 9.77, 15.21], [7.74, 7.52, 15.27], [8.47, 5.0, 15.29], [4.28, 2.16, 15.43], [5.18, 7.33, 15.49], [1.73, 2.44, 15.49], [9.54, 2.73, 15.54], [1.89, 9.66, 15.69], [2.63, 7.14, 15.71], [5.94, 4.89, 15.76], [8.8, 1.11, 17.4], [2.49, 3.9, 17.46], [9.4, 5.87, 17.47], [1.06, 1.01, 17.52], [8.47, 8.32, 17.6], [5.02, 3.43, 17.6], [10.97, 8.66, 17.69], [5.85, 8.37, 17.74], [6.3, 1.2, 17.74], [1.56, 6.22, 17.8], [6.08, 4.79, 19.44], [9.31, 2.41, 19.5], [1.56, 2.56, 19.52], [2.85, 7.46, 19.66], [5.18, 0.0, 19.72], [8.64, 4.89, 19.72], [4.06, 2.31, 19.77], [5.35, 7.21, 19.92], [7.97, 7.36, 19.94], [11.19, 4.98, 19.99], [5.32, 3.55, 21.66], [11.01, 8.53, 21.65], [1.03, 1.4, 21.63], [6.3, 1.13, 21.73], [8.8, 1.45, 21.82], [1.89, 6.32, 21.86], [5.84, 8.79, 21.91], [7.82, 3.88, 21.9], [4.42, 5.88, 22.0], [8.47, 8.66, 22.0], [0.85, 4.93, 23.69], [4.41, 2.66, 23.91], [5.1, 0.15, 23.73], [7.79, 7.25, 24.06], [1.83, 2.61, 23.7], [5.16, 7.41, 23.97], [2.54, 7.44, 24.15], [8.64, 4.8, 24.03], [9.66, 2.28, 24.1], [2.56, 0.18, 24.06], [1.54, 5.74, 26.16], [4.52, 8.77, 26.14], [6.39, 0.65, 25.89], [5.39, 5.93, 25.98], [4.9, 2.98, 26.52], [9.39, 8.62, 26.13], [7.37, 3.57, 25.96], [1.94, 3.06, 26.22], [9.41, 5.53, 26.25], [8.92, 1.49, 26.34], [7.85, 14.58, 6.96], [11.22, 12.31, 6.95], [11.9, 9.98, 6.81], [3.97, 16.46, 7.22], [8.7, 12.25, 7.03], [12.08, 17.17, 6.96], [9.74, 17.75, 7.25], [5.4, 14.47, 7.19], [6.26, 12.11, 7.49], [9.56, 9.88, 7.54], [8.82, 15.89, 8.86], [12.8, 18.56, 8.93], [2.46, 10.78, 9.0], [11.46, 15.76, 8.96], [11.97, 13.29, 9.17], [4.99, 18.07, 9.09], [4.1, 13.55, 9.23], [9.36, 13.34, 9.3], [6.31, 15.86, 9.27], [5.01, 11.12, 9.36], [6.07, 19.43, 10.99], [9.33, 17.09, 11.05], [11.92, 17.23, 11.08], [6.3, 12.35, 11.23], [5.19, 14.67, 11.27], [12.09, 9.78, 11.27], [4.03, 16.98, 11.32], [8.8, 12.11, 11.44], [11.42, 12.25, 11.48], [4.28, 9.87, 11.53], [5.35, 18.21, 13.17], [4.06, 13.45, 13.23], [11.42, 16.06, 13.23], [6.3, 15.77, 13.29], [8.8, 16.11, 13.37], [5.35, 11.22, 13.37], [9.31, 13.64, 13.45], [7.88, 18.56, 13.51], [7.88, 10.76, 13.51], [11.93, 13.55, 13.57], [11.33, 19.54, 15.21], [4.28, 17.29, 15.27], [5.02, 14.77, 15.29], [11.19, 11.93, 15.43], [12.09, 17.1, 15.49], [8.64, 12.22, 15.49], [6.08, 12.5, 15.54], [8.8, 19.43, 15.69], [9.54, 16.91, 15.71], [12.85, 14.66, 15.76], [5.35, 10.88, 17.4], [9.4, 13.68, 17.46], [5.94, 15.64, 17.47], [7.97, 10.79, 17.52], [5.02, 18.09, 17.6], [11.93, 13.21, 17.6], [7.52, 18.43, 17.69], [12.76, 18.15, 17.74], [2.85, 10.98, 17.74], [8.47, 16.0, 17.8], [2.63, 14.56, 19.44], [5.85, 12.18, 19.5], [8.47, 12.33, 19.52], [9.76, 17.23, 19.66], [1.73, 9.77, 19.72], [5.18, 14.66, 19.72], [10.97, 12.09, 19.77], [12.26, 16.99, 19.92], [4.51, 17.13, 19.94], [7.74, 14.75, 19.99], [12.28, 13.32, 21.67], [7.58, 18.3, 21.74], [7.95, 11.2, 21.7], [2.9, 10.91, 21.69], [5.37, 11.28, 21.88], [8.79, 16.06, 21.97], [12.68, 18.53, 21.93], [4.46, 13.72, 22.0], [11.3, 15.62, 21.99], [5.02, 18.47, 22.01], [8.02, 14.7, 24.09], [11.3, 12.38, 23.84], [12.09, 9.84, 23.63], [4.14, 16.69, 23.54], [8.66, 12.2, 23.94], [12.08, 17.02, 24.03], [9.54, 17.43, 24.21], [5.45, 14.75, 24.18], [6.05, 12.13, 24.24], [9.6, 9.79, 23.91], [8.65, 16.18, 26.43], [13.05, 18.54, 25.9], [11.83, 9.74, 26.13], [11.3, 15.38, 26.07], [11.95, 12.9, 26.25], [5.15, 19.3, 26.3], [3.97, 13.86, 26.06], [8.54, 11.12, 26.25], [6.06, 16.76, 26.1], [4.88, 11.45, 26.41], [4.49, 8.65, 39.33], [2.03, 7.27, 39.14], [3.38, 6.55, 37.13], [3.14, 9.36, 37.17], [4.44, 8.54, 34.9], [1.97, 7.14, 34.9], [3.26, 6.2, 32.64], [3.04, 9.11, 32.82], [4.28, 7.92, 30.62], [1.7, 6.5, 30.26], [3.07, 6.1, 28.11], [2.84, 8.72, 28.34], [6.71, 12.84, 39.33], [4.25, 11.46, 39.14], [5.6, 10.74, 37.13], [5.37, 13.55, 37.17], [6.66, 12.73, 34.9], [4.19, 11.33, 34.9], [5.29, 10.55, 32.64], [5.27, 13.43, 32.84], [6.34, 12.33, 30.57], [3.92, 10.72, 30.38], [5.5, 10.07, 28.41], [5.24, 12.96, 28.34], [12.14, 10.04, 39.33], [9.68, 8.67, 39.14], [11.03, 7.94, 37.13], [10.8, 10.76, 37.17], [12.09, 9.94, 34.9], [9.62, 8.54, 34.9], [11.11, 7.48, 32.67], [10.58, 10.19, 32.64], [11.95, 9.32, 30.44], [9.43, 8.08, 30.45], [10.77, 7.32, 27.99], [10.41, 10.06, 28.35], [3.99, 14.23, 39.33], [11.9, 12.86, 39.14], [2.88, 12.13, 37.13], [13.02, 14.94, 37.17], [3.94, 14.12, 34.9], [11.84, 12.73, 34.9], [2.6, 11.94, 32.61], [12.93, 14.8, 32.86], [3.64, 13.47, 30.6], [11.56, 12.02, 30.28], [2.81, 11.42, 28.06], [12.71, 14.25, 28.28], [6.21, 18.42, 39.33], [3.76, 17.04, 39.14], [5.1, 16.32, 37.13], [4.87, 19.13, 37.17], [6.16, 18.31, 34.9], [3.7, 16.92, 34.9], [4.89, 16.16, 32.62], [4.78, 18.98, 32.81], [5.72, 18.0, 30.38], [3.33, 16.28, 30.44], [4.73, 15.49, 28.46], [4.4, 17.95, 28.1], [4.98, 3.06, 39.33], [2.53, 1.69, 39.14], [3.87, 0.96, 37.13], [3.64, 3.78, 37.17], [4.93, 2.95, 34.9], [2.46, 1.56, 34.9], [3.91, 0.47, 32.69], [3.44, 3.29, 32.66], [4.84, 2.28, 30.53], [2.33, 1.21, 30.56], [3.3, 0.29, 28.19], [3.39, 2.97, 28.41], [7.2, 7.25, 39.33], [4.75, 5.87, 39.14], [6.09, 5.15, 37.13], [5.86, 7.96, 37.17], [7.15, 7.14, 34.9], [4.68, 5.75, 34.9], [5.83, 4.96, 32.64], [5.79, 7.83, 32.87], [6.88, 6.6, 30.67], [4.39, 5.07, 30.35], [5.86, 4.49, 28.38], [5.53, 7.28, 28.41], [9.42, 11.44, 39.33], [6.97, 10.06, 39.14], [8.31, 9.34, 37.13], [8.08, 12.15, 37.17], [9.37, 11.33, 34.9], [6.9, 9.94, 34.9], [8.21, 9.0, 32.71], [7.8, 11.61, 32.64], [9.19, 10.84, 30.48], [6.73, 9.45, 30.58], [8.02, 8.5, 28.24], [7.78, 11.5, 28.56], [11.64, 15.63, 39.33], [9.19, 14.25, 39.14], [10.53, 13.53, 37.13], [10.3, 16.34, 37.17], [11.59, 15.52, 34.9], [9.12, 14.12, 34.9], [10.37, 13.1, 32.7], [10.24, 16.11, 32.84], [11.37, 14.76, 30.68], [8.83, 13.5, 30.36], [10.32, 12.79, 28.16], [9.9, 15.49, 28.4], [10.41, 0.27, 39.33], [11.41, 18.44, 39.14], [12.76, 17.72, 37.13], [9.07, 0.98, 37.17], [10.36, 0.16, 34.9], [11.35, 18.31, 34.9], [12.57, 17.68, 32.48], [9.0, 0.9, 32.84], [13.54, 19.3, 30.37], [10.95, 17.6, 30.3], [12.38, 16.94, 28.37], [11.76, 19.46, 28.05], [2.27, 4.46, 39.33], [10.18, 3.08, 39.14], [1.16, 2.36, 37.13], [11.29, 5.17, 37.17], [2.21, 4.35, 34.9], [10.11, 2.95, 34.9], [1.07, 2.05, 32.7], [11.09, 4.7, 32.62], [2.05, 3.89, 30.37], [9.99, 2.66, 30.63], [0.68, 1.34, 28.27], [10.96, 4.38, 28.32], [8.93, 17.02, 39.33], [6.48, 15.65, 39.14], [7.82, 14.92, 37.13], [7.59, 17.74, 37.17], [8.88, 16.92, 34.9], [6.41, 15.52, 34.9], [7.83, 14.46, 32.73], [7.3, 17.22, 32.63], [8.65, 16.31, 30.58], [6.21, 15.03, 30.52], [7.53, 14.19, 28.15], [7.26, 16.86, 28.44], [7.7, 1.67, 39.33], [5.24, 0.29, 39.14], [10.04, 19.11, 37.13], [6.35, 2.38, 37.17], [7.64, 1.56, 34.9], [5.18, 0.16, 34.9], [9.92, 18.89, 32.58], [6.25, 2.14, 32.86], [7.55, 0.87, 30.47], [8.29, 18.98, 30.3], [9.52, 18.27, 28.12], [5.84, 1.53, 28.33], [9.92, 5.86, 39.33], [7.46, 4.48, 39.14], [8.81, 3.76, 37.13], [8.57, 6.57, 37.17], [9.86, 5.75, 34.9], [7.4, 4.35, 34.9], [8.54, 3.61, 32.63], [8.52, 6.39, 32.81], [9.63, 5.4, 30.43], [7.09, 3.68, 30.46], [8.68, 2.83, 28.49], [8.17, 5.72, 28.47]], "largest_force_eV_per_A": 0.045}, "notes_on_the_results": {"warnings": ["The joined cell has rearranged, moving an atom of Mg in Mg₃P₂ by 2.3 Å, and another search could end elsewhere."]}, "run_times": ["structure search with the learned potential PET-MAD and D3 (368 atoms): 790 s on 16 vCPUs (Intel Xeon).", "r²SCAN+rVV10 potentials and edges of a bulk crystal in our DFT code (40 atoms): 16 s on 16 vCPUs (Intel Xeon).", "HSE06 band edges of a bulk crystal in our DFT code (40 atoms): 53 s on 16 vCPUs (Intel Xeon).", "r²SCAN+rVV10 relaxation of a slab in our DFT code, 2 runs (368 atoms): 1,322 to 3,471 s each on 60 vCPUs (Intel Xeon).", "r²SCAN+rVV10 single point of a slab in our DFT code, 3 runs (168 to 368 atoms): 189 to 867 s each on 60 vCPUs (AMD EPYC).", "r²SCAN+rVV10 relaxation of a slab in our DFT code, 3 runs (168 to 200 atoms): 104 to 1,036 s each on 16 vCPUs (AMD EPYC, Intel Xeon).", "r²SCAN+rVV10 single point of a slab in our DFT code, 2 runs (200 atoms): 160 to 197 s each on 16 vCPUs (AMD EPYC)."]}